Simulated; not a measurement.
{"series": "Pairs of P on a site of Si with a defect between the sites in 4H-SiC, at the charge +2", "what_changes": "the partner", "about": "These values are gathered from the members' own records, and the series may have further members that aren't given here. A pair of members is compared in the methods that have both. The methods disagree on it if two put it in opposite orders, each by more than any stated margin, and it's otherwise too close to tell if one is within that margin. Signs are counted likewise. A percentage is null where the mean size is within the margin. Agreement between methods doesn't show that they're right.", "quantities": [{"quantity": "the relaxation volume with the Fermi level tied to the conduction band's edge, in Å³", "methods_and_checks": ["Plane-wave PAW DFT, from supercells' stresses, with each method on its own lattice. Against measurements, and as a share of their mean size, HSE06 missed the volumes of 12 dopants in Si, Ge, GaAs and diamond by 20% on average, the pressure shifts of 16 levels in Si, Ge, GaAs and InP by 19%, and the traceless dipoles of 6 defects in Si and diamond by 26%, with every clear sign right. Most of those levels' shifts are largely the band's own. No other host was checked, and so no oxide or nitride."], "members": [{"member": "an interstitial F", "note": "In the search this pair lay above its separated parts at every Fermi level, so it isn't bound, and would last only while they can't move.", "HSE06": 8.3, "DD-r²SCAN": 8.5, "r²SCAN": 8.7}, {"member": "an interstitial H", "note": "In the search this pair lay above its separated parts at every Fermi level, so it isn't bound, and would last only while they can't move.", "HSE06": 0.3, "DD-r²SCAN": 0.7, "r²SCAN": 0.8}, {"member": "an interstitial N", "note": "In the search this pair lay above its separated parts at every Fermi level, so it isn't bound, and would last only while they can't move.", "HSE06": 8.8, "DD-r²SCAN": 9.1, "r²SCAN": 9.2}], "agreement": {"margin": 0.7, "all methods": {"on_each_member's_sign": {"agree": 2, "disagree": 0, "too_close_to_tell": 1}, "on_each_pair's_order": {"agree": 2, "disagree": 0, "too_close_to_tell": 1}}, "DD-r²SCAN against HSE06": {"on_each_member's_sign": {"agree": 2, "disagree": 0, "too_close_to_tell": 1}, "on_each_pair's_order": {"agree": 2, "disagree": 0, "too_close_to_tell": 1}, "mean_difference": 0.3, "mean_absolute_difference_as_percent_of_the_mean_size": 5.2, "mean_absolute_difference_in_changes_between_members_as_percent_of_their_mean_size": 2.4}, "r²SCAN against HSE06": {"on_each_member's_sign": {"agree": 2, "disagree": 0, "too_close_to_tell": 1}, "on_each_pair's_order": {"agree": 2, "disagree": 0, "too_close_to_tell": 1}, "mean_difference": 0.433, "mean_absolute_difference_as_percent_of_the_mean_size": 7.5, "mean_absolute_difference_in_changes_between_members_as_percent_of_their_mean_size": 1.2}}}]}